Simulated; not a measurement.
{"material": "4H SiC(10-10) on P6₃mc GaN(10-10)", "family": "junctions of semiconductors and insulators", "design": {"substrate": "GaN", "film": "SiC 4H", "fit": 1}, "method": "One abrupt interface between two stoichiometric slabs in vacuum, at 0 K, with the film strained to the substrate. Indices are on the axes of each space group's standard setting. Each crystal was relaxed beforehand in r²SCAN+rVV10 in VASP. The learned potential PET-MAD ranked its faces and endings, and with D3 chose the arrangement, and but for magnetic metals and some other magnets set the film's thinning and inner displacements and each slab's far face, which DFT holds as they are. r²SCAN+rVV10 in our DFT code (PAW, 480 eV, dipole correction) relaxed up to 6 Å on each side of the interface, and the same atoms of each slab alone, for up to three pairs of endings. The values are those of the pair with the highest work of separation less the cost of its two cuts, which is the potential's less what the bare slabs gain in DFT. Band edges are those of the unstrained bulk crystals in HSE06, plus any spin–orbit shift from r²SCAN in VASP, lined up by the atoms' potentials in each slab's middle, and followed to the interface along any field there.", "check_against_measurements": {"summary": "The valence offsets were compared with published measurements on 103 pairs, whatever face was measured, and the conduction offsets on 40, many of them derived from measured gaps. They were 0.91 and 0.93 eV off (root mean square). Half of the valence offsets were within 0.38 eV, but 19 missed by over 1 eV, and the worst by 3.9 eV. Sorted afterwards, those with a face that is said to be made neutral by a partly filled plane, or with a warning of a field, did no better than predicting no change, and those with a gap of over 6 eV were about 1.2 eV off. The work and the dipole are unchecked. About a fifth of the library was added after this comparison: most of its magnets, ordered alloys and semimetals, every crystal of over 24 atoms, and those with Pr, Nd or a noble gas.", "properties": {"valence offset": {"bar": "missed, with a mean error in a change of 0.92 eV, against a bar of 0.35 and 1.76 for predicting no change", "least_change_taken_as_resolved": "0.95 eV"}, "conduction offset": {"bar": "missed, with a mean error in a change of 0.70 eV, against a bar of 0.35 and 1.42 for predicting no change", "least_change_taken_as_resolved": "0.95 eV"}}}, "warnings": ["Nothing tests how far the two crystals would react in time, or whether this interface could be grown. Other faces, endings or oxygen contents can give very different values."], "caution": "Some of these results are doubtful; see the notes after them.", "substrate": {"formula": "GaN", "space_group": "P6_3mc", "lattice_lengths_A": [3.182, 3.182, 5.183], "face": "(10-10)", "cells_in_the_ending": 1, "outer_planes_before_relaxing": "GaN, GaN at 0.9 Å, GaN at 2.8 Å", "on_the_relaxed_bare_face": "each element's outermost atom lies at a depth of 0.0 Å for N and 0.2 Å for Ga", "hse06_gap_eV": 3.2, "r2scan_rvv10_gap_without_spin_orbit_coupling_eV": 2.32, "spin_orbit_coupling_included": true, "bare_ionisation_energy_eV": 6.54, "bare_electron_affinity_eV": 3.34}, "film": {"formula": "SiC", "space_group": "P6_3mc (4H)", "lattice_lengths_A": [3.074, 3.074, 10.063], "face": "(10-10)", "cells_in_the_ending": 1, "outer_planes_before_relaxing": "SiC, Si₂C₂ at 0.9 Å, SiC at 1.8 Å, SiC at 2.7 Å", "on_the_relaxed_bare_face": "each element's outermost atom lies at a depth of 0.0 Å for C and 0.0 Å for Si", "note": "The lattice lengths are the unstrained crystal's, and the bare levels the strained film's.", "hse06_gap_eV": 3.14, "r2scan_rvv10_gap_without_spin_orbit_coupling_eV": 2.57, "spin_orbit_coupling_included": false, "bare_ionisation_energy_eV": 6.65, "bare_electron_affinity_eV": 3.51}, "fit": "1 cell of SiC(10-10) on 2 of GaN(10-10), with [1-210] along [1-210], in 33.0 Å² and 112 atoms; the film is strained by +3.5% and +3.0% in the plane and −1.0% along its normal", "values": {"valence_offset_eV": 0.47, "conduction_offset_eV": 0.41, "work_of_separation_J_per_m2": 2.61, "shortest_distance_across_A": 1.58, "interface_dipole_eV": 0.58, "alignment": "staggered (type II), with the lower conduction edge in GaN and the higher valence edge in SiC"}, "standard_errors": {}, "definitions": {"valence_offset_eV": "The film's valence edge less the substrate's.", "conduction_offset_eV": "The film's conduction edge less the substrate's.", "work_of_separation_J_per_m2": "The energy to part the interface into two relaxed slabs, with the film still strained.", "shortest_distance_across_A": "The shortest distance between an atom of the substrate and one of the film.", "interface_dipole_eV": "How far joining raises the film's levels against the substrate's, from where a common vacuum level puts them."}, "search": ["the learned potential PET-MAD, with D3's dispersion, relaxed 32 placings, and has a work of separation of 2.79 J/m² for this one", "GaN ends, before relaxing and in one cell of its face, in GaN, GaN at 0.9 Å, GaN at 2.8 Å", "SiC ends, before relaxing and in one cell of its face, in SiC, Si₂C₂ at 0.9 Å, SiC at 1.8 Å, SiC at 2.7 Å"], "other_endings": [], "bonding": "shortest distance across 1.58 Å (C–N, the film's atom first); contacts within 1.17 times their covalent radii and 0.7 Å of both atoms' shortest: C–N 3.0 per nm² at 1.58 Å, Si–N 3.0 per nm² at 1.88 Å, C–Ga 3.0 per nm² at 2.07 Å, Si–Ga 3.0 per nm² at 2.24 Å", "structure": {"cell_A": [[3.182, 0.0, 0.0], [0.0, 10.366, 0.0], [0.0, 0.0, 50.4]], "symbols": "Ga N Ga N Ga N Ga N Ga N Ga N Ga N Ga N Ga N Ga N Ga N Ga N Ga N Ga N Ga N Ga N Ga N Ga N Ga N Ga N Ga N Ga N Ga N Ga N Ga N Ga N Ga N Ga N Si C Si Si C C Si C Si C Si Si C C Si C Si C Si Si C C Si C Si C Si Si C C Si C Si C Si Si C C Si C Si C Si Si C C Si C Si C Si Si C C Si C", "substrate_atoms": 56, "positions_from_the_learned_potential_A": [[3.18, 5.01, 7.41], [0.0, 3.22, 7.14], [1.59, 2.61, 7.95], [1.59, 0.66, 8.02], [1.59, 5.16, 9.92], [1.59, 3.22, 9.87], [0.0, 2.61, 10.78], [3.18, 0.65, 10.79], [3.18, 5.18, 12.63], [3.18, 3.23, 12.63], [1.59, 2.59, 13.54], [1.59, 0.64, 13.54], [1.59, 5.18, 15.38], [1.59, 3.23, 15.38], [0.0, 2.59, 16.3], [0.0, 0.64, 16.3], [3.18, 5.18, 18.14], [3.18, 3.23, 18.14], [1.59, 2.59, 19.06], [1.59, 0.64, 19.06], [1.53, 5.21, 20.88], [1.54, 3.25, 20.84], [3.13, 2.56, 21.67], [0.08, 0.62, 21.91], [2.95, 5.18, 23.61], [3.0, 3.25, 23.41], [1.44, 2.59, 24.28], [1.91, 0.68, 24.84], [3.18, 10.2, 7.41], [0.0, 8.41, 7.14], [1.59, 7.79, 7.95], [1.59, 5.84, 8.02], [1.59, 10.35, 9.92], [1.59, 8.41, 9.87], [0.0, 7.79, 10.78], [3.18, 5.83, 10.79], [3.18, 10.37, 12.63], [3.18, 8.41, 12.63], [1.59, 7.77, 13.54], [1.59, 5.82, 13.54], [1.59, 10.37, 15.38], [1.59, 8.41, 15.38], [0.0, 7.77, 16.3], [0.0, 5.82, 16.3], [3.18, 10.37, 18.14], [3.18, 8.41, 18.14], [1.59, 7.77, 19.06], [1.59, 5.82, 19.06], [1.65, 10.36, 20.92], [1.64, 8.42, 20.92], [0.06, 7.81, 21.86], [3.11, 5.86, 21.82], [0.22, 10.36, 23.8], [0.18, 8.43, 23.74], [1.77, 7.81, 24.73], [1.3, 5.82, 24.61], [0.81, 8.72, 43.26], [0.81, 0.07, 43.25], [2.4, 0.85, 42.68], [2.4, 6.04, 42.42], [2.4, 2.67, 42.5], [2.4, 7.85, 42.73], [0.81, 3.31, 41.85], [0.81, 5.32, 41.83], [2.4, 8.65, 40.8], [2.4, 0.16, 40.8], [0.81, 0.82, 39.98], [0.81, 5.99, 39.97], [0.81, 2.76, 39.98], [0.81, 7.92, 40.02], [2.4, 3.38, 39.14], [2.4, 5.35, 39.16], [0.81, 8.6, 38.21], [0.81, 0.17, 38.2], [2.4, 0.82, 37.34], [2.4, 6.0, 37.37], [2.4, 2.76, 37.35], [2.4, 7.94, 37.35], [0.81, 3.41, 36.49], [0.81, 5.36, 36.51], [2.4, 8.6, 35.58], [2.4, 0.17, 35.56], [0.81, 0.82, 34.7], [0.81, 6.0, 34.73], [0.81, 2.76, 34.72], [0.81, 7.94, 34.72], [2.4, 3.41, 33.86], [2.4, 5.36, 33.87], [0.81, 8.6, 32.94], [0.81, 0.17, 32.93], [2.4, 0.82, 32.07], [2.4, 6.0, 32.1], [2.4, 2.76, 32.08], [2.4, 7.94, 32.08], [0.81, 3.41, 31.22], [0.81, 5.36, 31.24], [2.38, 8.59, 30.28], [2.37, 0.17, 30.25], [0.76, 0.8, 29.38], [0.84, 6.02, 29.48], [0.83, 2.73, 29.5], [0.78, 7.95, 29.39], [2.43, 3.4, 28.71], [2.45, 5.34, 28.66], [0.72, 8.58, 27.55], [0.68, 0.17, 27.51], [2.24, 0.86, 26.66], [2.48, 6.02, 26.92], [2.46, 2.75, 26.99], [2.3, 7.89, 26.73], [0.89, 3.49, 26.28], [0.94, 5.37, 26.06]], "relaxed_positions_A": [[3.18, 5.01, 7.41], [0.0, 3.22, 7.14], [1.59, 2.61, 7.95], [1.59, 0.66, 8.02], [1.59, 5.16, 9.92], [1.59, 3.22, 9.87], [0.0, 2.61, 10.78], [3.18, 0.65, 10.79], [3.18, 5.18, 12.63], [3.18, 3.23, 12.63], [1.59, 2.59, 13.54], [1.59, 0.64, 13.54], [1.59, 5.18, 15.38], [1.59, 3.23, 15.38], [0.0, 2.59, 16.3], [0.0, 0.64, 16.3], [3.18, 5.18, 18.14], [3.18, 3.23, 18.14], [1.59, 2.59, 19.06], [1.59, 0.64, 19.06], [1.53, 5.21, 20.9], [1.53, 3.25, 20.82], [3.13, 2.56, 21.66], [0.08, 0.62, 21.91], [2.96, 5.17, 23.63], [3.0, 3.24, 23.39], [1.45, 2.62, 24.3], [1.9, 0.68, 24.85], [3.18, 10.2, 7.41], [0.0, 8.41, 7.14], [1.59, 7.79, 7.95], [1.59, 5.84, 8.02], [1.59, 10.35, 9.92], [1.59, 8.41, 9.87], [0.0, 7.79, 10.78], [3.18, 5.83, 10.79], [3.18, 10.37, 12.63], [3.18, 8.41, 12.63], [1.59, 7.77, 13.54], [1.59, 5.82, 13.54], [1.59, 10.37, 15.38], [1.59, 8.41, 15.38], [0.0, 7.77, 16.3], [0.0, 5.82, 16.3], [3.18, 10.37, 18.14], [3.18, 8.41, 18.14], [1.59, 7.77, 19.06], [1.59, 5.82, 19.06], [1.65, 10.35, 20.93], [1.65, 8.41, 20.92], [0.06, 7.81, 21.88], [3.11, 5.86, 21.82], [0.23, 10.37, 23.83], [0.2, 8.44, 23.75], [1.79, 7.81, 24.75], [1.32, 5.82, 24.61], [0.81, 8.72, 43.3], [0.81, 0.08, 43.29], [2.4, 0.86, 42.72], [2.4, 6.05, 42.46], [2.4, 2.68, 42.54], [2.4, 7.86, 42.77], [0.81, 3.32, 41.9], [0.8, 5.33, 41.87], [2.4, 8.66, 40.84], [2.4, 0.17, 40.84], [0.81, 0.83, 40.02], [0.81, 6.0, 40.01], [0.81, 2.77, 40.02], [0.81, 7.93, 40.06], [2.4, 3.39, 39.18], [2.4, 5.36, 39.2], [0.81, 8.61, 38.25], [0.81, 0.18, 38.24], [2.4, 0.83, 37.38], [2.4, 6.01, 37.41], [2.4, 2.77, 37.39], [2.4, 7.95, 37.39], [0.81, 3.42, 36.53], [0.81, 5.37, 36.55], [2.4, 8.61, 35.62], [2.4, 0.18, 35.6], [0.81, 0.83, 34.74], [0.81, 6.01, 34.77], [0.81, 2.77, 34.76], [0.81, 7.95, 34.76], [2.4, 3.42, 33.9], [2.4, 5.37, 33.91], [0.81, 8.61, 32.98], [0.81, 0.18, 32.97], [2.4, 0.83, 32.11], [2.4, 6.01, 32.14], [2.4, 2.77, 32.12], [2.4, 7.95, 32.12], [0.81, 3.42, 31.26], [0.81, 5.37, 31.28], [2.38, 8.6, 30.31], [2.36, 0.17, 30.29], [0.76, 0.82, 29.41], [0.83, 6.03, 29.51], [0.83, 2.75, 29.54], [0.78, 7.96, 29.42], [2.43, 3.4, 28.74], [2.45, 5.34, 28.69], [0.73, 8.59, 27.58], [0.69, 0.17, 27.54], [2.24, 0.87, 26.69], [2.47, 6.02, 26.94], [2.45, 2.74, 27.04], [2.3, 7.9, 26.76], [0.88, 3.48, 26.29], [0.94, 5.37, 26.08]], "largest_force_eV_per_A": 0.028}, "notes_on_the_results": {"warnings": ["Alone, the slab of SiC has states deep in its gap, as a face that isn't fully reconstructed does. Its bare levels, the dipole and the work may therefore be far from a real surface's, and so may the line-up where the crystals hardly bond."]}, "run_times": ["structure search with the learned potential PET-MAD and D3 (112 atoms): 259 s on 16 vCPUs (AMD EPYC).", "r²SCAN+rVV10 potentials and edges of a bulk crystal in our DFT code, 2 runs (4 to 8 atoms): 6 to 9 s each on 16 vCPUs (AMD EPYC, Intel Xeon).", "HSE06 band edges of a bulk crystal in our DFT code, 2 runs (4 to 8 atoms): 6 to 9 s each on 16 vCPUs (AMD EPYC, Intel Xeon).", "r²SCAN+rVV10 relaxation of a slab in our DFT code, 3 runs (56 to 112 atoms): 41 to 219 s each on 16 vCPUs (AMD EPYC, Intel Xeon).", "r²SCAN+rVV10 single point of a slab in our DFT code, 3 runs (56 to 112 atoms): 14 to 54 s each on 16 vCPUs (AMD EPYC, Intel Xeon)."]}